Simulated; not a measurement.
{"formula": "LaAtBr", "space_group": "Cmcm", "property": "orbital make-up of the electronic states", "method": {"name": "r²SCAN+rVV10, with Löwdin's projections of the states", "program": "our DFT code", "known_error": "In our tests on 61 crystals, our DFT code and VASP agreed within 0.05 eV on a centre and 1 point on a share nine times in ten, but another choice of orbitals often changes a share by 10 to 60% of itself, and typically moves a centre by 0.1 eV, or by 0.3 for an early metal's d and 0.7 for a metal's p."}, "notes": ["Our DFT code projects the states on free atoms' orbitals, made orthogonal by Löwdin's method, and our own script averages over energy, so counts and shares are approximate.", "A shell's centre is the mean energy of the middle 80% of its filled states, over all its element's atoms, and its marks are the means around their 10% and 90% points. Its count includes its share of the bonds, so a formally empty shell has one too.", "Energies are from the Fermi level, and states are counted down to −12 eV, or −17 for La 5d, At 6p and Br 4p. A shell may have gaps between its marks, so its centre is a mean and needn't be a level. Weight in a distant band can pull a mark far out, and the centre too.", "Densities of states are of both spins, and are converged to about 5%, except beside narrow peaks and in dips. Those at the Fermi level are averaged over about 0.1 eV, so beside a steep edge they take in its tail.", "The rest of the states lies in shells that aren't named, such as most elements' outer s, or in no orbital, as between the atoms. Most metals' empty p shells aren't projected on, so their neighbours' counts and shares take in part of that weight.", "The d shell of La is wide enough to take in part of the neighbours' states, so its weight in the filled states and at the Fermi level can be too high.", "The f shell of La is empty in the free atom, so its count is mixed in from other states, and its weight in the filled states and at the Fermi level depends much on the projection.", "These states are calculated without spin–orbit coupling, which would split At 6p and Br 4p.", "The remaining notes are on the crystal's structure and ground state.", "Nearly all the compounds of At from which the hull is built are copies of like elements' compounds, so a missing competing phase is likelier than usual.", "Spin–orbit coupling, left out unless a result names it, is strong in At. In our r²SCAN tests it raised four astatides' formation energies by 0.2 eV per At atom, lowered KAtF₄'s by as much, and narrowed the astatides' gaps by up to 0.9 eV."], "values": {"filled_shells": {"La 5d": {"electrons_per_atom": 2.1, "centre_eV": null, "lower_mark_eV": null, "upper_mark_eV": -0.2}, "La 4f": {"electrons_per_atom": 0.2, "centre_eV": -3.1, "lower_mark_eV": -5.5, "upper_mark_eV": -0.2}, "At 6p": {"electrons_per_atom": 5.1, "centre_eV": -3.93, "lower_mark_eV": -5.6, "upper_mark_eV": -3.2}, "Br 4p": {"electrons_per_atom": 5.3, "centre_eV": -5.16, "lower_mark_eV": -5.9, "upper_mark_eV": -3.5}}, "states_at_the_fermi_level_per_eV_per_atom": 0.34, "mean_states_per_eV_per_atom_in_ranges_from_the_fermi_level": {"−1.5 to 0 eV": 0.22, "−0.3 to 0 eV": 0.49, "0 to 0.3 eV": 0.3, "0 to 1.5 eV": 2.63}, "shares_at_the_fermi_level_percent": {"La 5d": 83, "La 4f": 9, "Br 4p": 3, "At 6p": 2, "the rest": 4}, "states_at_the_fermi_level_per_eV_per_atom_of_its_element": {"La 5d": 0.84, "La 4f": 0.092, "At 6p": 0.017, "Br 4p": 0.029}}, "structure": {"cell": {"a": 5.417, "b": 14.424, "c": 5.45}, "sites": [["La", "4c", 0, 0.2498, 0.25], ["At", "4c", 0, 0.6043, 0.25], ["Br", "4c", 0, 0.8634, 0.25]], "relaxed_in": "r²SCAN+rVV10", "starting_structure": "a guess, made by putting other elements into another crystal's structure, with its cell estimated from like compounds, by learned potentials and a fit to DFT's volumes"}, "ground_state": {"method": "r²SCAN+rVV10", "program": "our DFT code", "energy_above_hull_meV_per_atom": 32, "magnetic_order": "none"}, "notes_on_the_results": {"notes": ["Part of La 5d lies far down, among the s bands, which pull its lower mark down to −9.2 eV, and can pull its centre too, which comes out at −3.05 eV, so neither is given as a value.", "Within 1.5 eV of the Fermi level the density of states, per eV and atom and averaged over about 0.1 eV, is highest (8.87) at +1.35 eV. Unaveraged, it is under 0.002, as in a gap or a very light band, from about −2.92 to −1.37 eV.", "The remaining notes are on the crystal's structure and ground state.", "The crystal's relaxation began in space group P2_1/m with 6 atoms in the primitive cell, and ended within 0.03 Å of the higher symmetry of space group Cmcm."]}, "run_times": {"this_property": ["Our DFT code, r²SCAN+rVV10 single point with density of states (6 atoms, 245 k-points, 1,404-point k-mesh for the density of states): 26 s on 16 vCPUs (Intel Xeon)."]}}